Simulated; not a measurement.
{"formula": "Sr7Y6F31", "space_group": "R3", "property": "band gap", "method": {"name": "HSE06, without phonons or spin–orbit coupling", "program": "dft", "known_error": "We have no test on such magnets, and in our tests on 44 magnetic insulators of 3d metals HSE06 missed the measured gap by 0.7 eV on average."}, "notes": ["Whether the gap is direct is judged in the zone of the magnetic cell, which is twice as large as the crystal's primitive cell and folds its bands.", "The remaining notes are on the crystal's structure and ground state.", "r²SCAN can choose the wrong magnetic order, or give one to a crystal that really has none."], "caution": "The crystal's structure or ground state is in some doubt; see the notes after the results.", "values": {"band_gap_eV": 1.68, "gap_type": "indirect", "least_direct_gap_eV": 1.72}, "structure": {"cell": {"a": 14.385, "c": 9.89}, "sites": [["Sr", "3a", 0, 0, 0], ["Sr", "9b", 0.0097, 0.5752, 0.6802], ["Sr", "9b", 0.1007, 0.3427, 0.6718], ["Y", "9b", 0.0512, 0.1784, 0.3293], ["Y", "9b", 0.1827, 0.1302, 0.6896], ["F", "3a", 0, 0, 0.4016], ["F", "9b", 0.0208, 0.5776, 0.9317], ["F", "9b", 0.0288, 0.6035, 0.4287], ["F", "9b", 0.0407, 0.1441, 0.7699], ["F", "9b", 0.0512, 0.8382, 0.5096], ["F", "9b", 0.0508, 0.185, 0.0941], ["F", "9b", 0.0906, 0.3624, 0.9231], ["F", "9b", 0.1081, 0.3532, 0.4192], ["F", "9b", 0.1525, 0.1092, 0.2484], ["F", "9b", 0.1718, 0.4542, 0.1748], ["F", "9b", 0.1878, 0.1362, 0.9245]], "relaxed_in": "r²SCAN", "starting_structure": "a guess, made by putting other elements into another crystal's structure, and relaxing or resizing it with learned potentials"}, "ground_state": {"method": "r²SCAN", "program": "dft", "energy_above_hull_meV_per_atom": 11, "band_gap_eV": 1.22, "magnetic_order": "antiferromagnetic"}, "notes_on_the_results": {"notes": ["The remaining notes are on the crystal's structure and ground state.", "The crystal's relaxation moved far from the starting structure.", "Each spin is spread over several atoms or lies between them. The spin density's absolute value adds up to 1.03 μB per formula unit, and the moments within atomic spheres, without their signs, to 0.29. The state that counts as parallel spins has a net moment of 1.00 μB per formula unit."]}, "run_times": {"this_property": ["HSE06 single point with band energies (88 atoms, 4 k-points, bands at 1 k-point, spin-polarised): 2.6 min on 32 vCPUs (Intel Xeon)."]}}